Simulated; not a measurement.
{"material": "P6/mmm MgB₂(0001) on Pmn2₁ Cu₂HgSiS₄(010)", "family": "metals on semiconductors and insulators", "design": {"substrate": "Cu2HgSiS4", "film": "MgB2", "fit": 1}, "method": "One abrupt interface between two stoichiometric slabs in vacuum, at 0 K, with the film strained to the substrate. Indices are on the axes of each space group's standard setting. Each crystal was relaxed beforehand in r²SCAN+rVV10 in VASP. The learned potential PET-MAD ranked its faces and endings, and with D3 chose the arrangement, and but for magnetic metals and some other magnets set the film's thinning and inner displacements and each slab's far face, which DFT holds as they are. r²SCAN+rVV10 in our DFT code (PAW, 480 eV, dipole correction) relaxed up to 6 Å on each side of the interface, and the same atoms of each slab alone, for up to three pairs of endings. The values are those of the pair with the highest work of separation less the cost of its two cuts, which is the potential's less what the bare slabs gain in DFT. Band edges are those of the unstrained bulk crystals in HSE06, plus any spin–orbit shift from r²SCAN in VASP, lined up by the atoms' potentials in each slab's middle, and followed to the interface along any field there.", "check_against_measurements": {"summary": "The barriers were compared with published measurements on 249 pairs, whatever face was measured and with a pair's two barriers related by its measured gap, and were 0.45 eV off for electrons and 0.53 for holes (root mean square), with the largest misses on wide gaps. Their differences between two substrates under one metal beat predicting none, though for electrons only narrowly without the gaps of over 5 eV, but those between two metals on one substrate didn't: they were 0.44 eV off against 0.38, though 70% of those measured at 0.2 eV or more had the right sign. The works were compared with those of 62 pairs, mostly from liquid drops on ceramics or glass and then raised by 28% (the median by which the solid metals' calculated surface energies exceed their liquids' measured surface tensions), and were 0.76 J/m² too high on average, most of all on nitrides, SiC and diamond, and their differences were worse than predicting none (1.04 against 0.54 J/m²). The dipole is unchecked. Where two metals' barriers were calculated to differ by 0.65 eV or more, the measured difference was typically a third of that, so a ranking of metals is the calculation's, and may not hold in real contacts. The 25 electron barriers that were calculated at 0.6 eV or less, with 1.5 eV or more for holes, were 0.5 eV too low on average. About a fifth of the library was added after this comparison: most of its magnets, ordered alloys and semimetals, every crystal of over 24 atoms, and those with Pr, Nd or a noble gas. Eleven electron barriers with those metals, seven of them Cr's, were then 0.77 eV off, or 0.43 without Cr on BN, which was 2.2 eV too low. Three more were stopped unfinished.", "properties": {"electron barrier": {"bar": "missed, with an error in a change of substrate of 0.63 eV, against a bar of 0.40 and 1.31 for predicting no change", "least_change_taken_as_resolved": "0.65 eV"}, "hole barrier": {"bar": "missed, with an error in a change of substrate of 0.80 eV, against a bar of 0.40 and 1.71 for predicting no change", "least_change_taken_as_resolved": "0.8 eV"}}, "failed": {"a barrier's change between two metals on one substrate": "an error of 0.44 eV, against a bar of 0.40 and 0.38 for predicting no change", "work of separation": "an error in a change of 1.04 J/m², against a bar of 0.45 and 0.54 for predicting no change"}}, "known_limit": "Against measurements of liquid metals on crystals with a gap, this method's works of separation did worse than predicting no change. They are those of ideal, clean faces, and can be many times the measured ones, above all on diamond, SiC and nitrides.", "warnings": ["Nothing tests how far the two crystals would react in time, or whether this interface could be grown. Other faces, endings or oxygen contents can give very different values."], "caution": "Some of these results are doubtful; see the notes after them.", "substrate": {"formula": "Cu2HgSiS4", "space_group": "Pmn2_1", "lattice_lengths_A": [7.58, 6.42, 6.249], "face": "(010)", "cells_in_the_ending": 1, "outer_planes_before_relaxing": "Cu₂S₂, SiS at 0.9 Å, HgS at 1.2 Å", "on_the_relaxed_bare_face": "each element's outermost atom lies at a depth of 0.0 Å for S, 0.8 Å for Cu, 1.0 Å for Si and 1.2 Å for Hg", "hse06_gap_eV": 1.64, "r2scan_rvv10_gap_without_spin_orbit_coupling_eV": 0.74, "spin_orbit_coupling_included": true, "bare_ionisation_energy_eV": 5.92, "bare_electron_affinity_eV": 4.28}, "film": {"formula": "MgB2", "space_group": "P6/mmm", "lattice_lengths_A": [3.068, 3.068, 3.491], "face": "(0001)", "cells_in_the_ending": 1, "outer_planes_before_relaxing": "Mg, B₂ at 1.7 Å", "on_the_relaxed_bare_face": "each element's outermost atom lies at a depth of 0.0 Å for Mg and 1.7 Å for B", "note": "The lattice lengths are the unstrained crystal's, and the bare levels the strained film's.", "bare_work_function_eV": 4.35}, "fit": "12 cells of MgB₂(0001) on 2 of Cu₂HgSiS₄(010), with [11-20] along [001], in 94.7 Å² and 272 atoms; the film is strained by +1.9% and −4.9% in the plane and +0.5% along its normal", "values": {"electron_barrier_eV": 0.36, "hole_barrier_eV": 1.28, "work_of_separation_J_per_m2": 1.04, "shortest_distance_across_A": 2.5, "interface_dipole_eV": -0.28}, "standard_errors": {"electron_barrier_eV": 0.18, "hole_barrier_eV": 0.18, "interface_dipole_eV": 0.63, "shortest_distance_across_A": 0.27}, "definitions": {"electron_barrier_eV": "The substrate's conduction edge less the Fermi level.", "hole_barrier_eV": "The Fermi level less the substrate's valence edge.", "work_of_separation_J_per_m2": "The energy to part the interface into two relaxed slabs, with the film still strained.", "shortest_distance_across_A": "The shortest distance between an atom of the substrate and one of the film.", "interface_dipole_eV": "How far joining raises the film's levels against the substrate's, from where a common vacuum level puts them.", "standard_errors": "Rough allowances for tied endings, a field in a slab, charge in r²SCAN's bands or a semimetal's gap on the k-mesh. They aren't statistical, and leave out the method's own error."}, "search": ["the learned potential PET-MAD, with D3's dispersion, relaxed 32 placings of 2 pairs of endings, and has a work of separation of 1.20 J/m² for this one", "Cu₂HgSiS₄ ends, before relaxing and in one cell of its face, in Cu₂S₂, SiS at 0.9 Å, HgS at 1.2 Å", "MgB₂ ends, before relaxing and in one cell of its face, in Mg, B₂ at 1.7 Å"], "other_endings": ["in the same DFT with MgB₂ ending in B₂, Mg at 1.7 Å, which ranks 0.01 J/m² behind: electron barrier 0.72 eV, hole barrier 0.92 eV, dipole +0.97 eV and work of separation 1.04 J/m², with a bare work function of 5.97 eV for MgB₂ and B–S nearest across (its joined cell's furthest atom, of Cu, moved 1.11 Å; less sure, for the start of a reaction or of mixing)", "another pair of endings ties with the first, in this ranking or in the potential's alone, so its values could have come first"], "bonding": "shortest distance across 2.50 Å (Mg–S, the film's atom first); contacts within 1.17 times their covalent radii and 0.7 Å of both atoms' shortest: Mg–S 7.4 per nm² at 2.50–2.82 Å, Mg–Cu 12.7 per nm² at 2.53–2.88 Å, Mg–Hg 2.1 per nm² at 2.71–3.15 Å", "structure": {"cell_A": [[6.249, 0.0, 0.0], [0.0, 15.16, 0.0], [0.0, 0.0, 51.2]], "symbols": "S S Cu Cu S Si Hg S S Hg Si S Cu Cu S S S S Cu Cu S Si Hg S S Hg Si S Cu Cu S S S S Cu Cu S Si Hg S S Hg Si S Cu Cu S S S S Cu Cu S Si Hg S S Hg Si S Cu Cu S S S S Cu Cu S Si Hg S S Hg Si S Cu Cu S S S S Cu Cu S Si Hg S S Hg Si S Cu Cu S S S S Cu Cu S Si Hg S S Hg Si S Cu Cu S S S S Cu Cu S Si Hg S S Hg Si S Cu Cu S S B B Mg B B Mg B B Mg B B Mg B B Mg B B Mg B B Mg B B Mg B B Mg B B Mg B B Mg B B Mg B B Mg B B Mg B B Mg B B Mg B B Mg B B Mg B B Mg B B Mg B B Mg B B Mg B B Mg B B Mg B B Mg B B Mg B B Mg B B Mg B B Mg B B Mg B B Mg B B Mg B B Mg B B Mg B B Mg B B Mg B B Mg B B Mg B B Mg B B Mg B B Mg B B Mg B B Mg B B Mg B B Mg B B Mg B B Mg B B Mg", "substrate_atoms": 128, "positions_from_the_learned_potential_A": [[5.37, 1.7, 6.66], [5.36, 5.9, 6.65], [3.3, 1.82, 7.42], [3.29, 5.77, 7.42], [2.04, 0.01, 7.29], [6.17, 0.01, 7.66], [6.19, 3.81, 7.84], [2.5, 3.79, 8.05], [5.73, 0.0, 9.78], [3.18, 0.0, 9.75], [3.1, 3.8, 10.11], [5.23, 3.79, 10.27], [0.0, 1.87, 10.97], [0.0, 5.71, 10.96], [2.28, 2.07, 11.08], [2.28, 5.52, 11.08], [5.4, 1.69, 13.1], [5.4, 5.89, 13.1], [3.13, 1.91, 13.2], [3.13, 5.67, 13.2], [2.11, 0.0, 13.93], [6.22, 0.0, 14.13], [0.04, 3.79, 14.31], [2.58, 3.79, 14.38], [5.7, 0.0, 16.21], [3.17, 0.0, 16.28], [3.1, 3.79, 16.46], [5.23, 3.79, 16.66], [0.01, 1.88, 17.39], [0.01, 5.7, 17.39], [2.28, 2.1, 17.49], [2.28, 5.48, 17.49], [5.4, 1.69, 19.52], [5.4, 5.89, 19.52], [3.13, 1.91, 19.62], [3.13, 5.67, 19.62], [2.11, 0.0, 20.35], [6.22, 0.0, 20.55], [0.04, 3.79, 20.73], [2.58, 3.79, 20.8], [5.7, 0.0, 22.63], [3.17, 0.0, 22.7], [3.1, 3.79, 22.88], [5.23, 3.79, 23.08], [0.01, 1.88, 23.81], [0.01, 5.7, 23.81], [2.28, 2.1, 23.91], [2.28, 5.48, 23.91], [5.4, 1.66, 25.95], [5.35, 5.83, 25.89], [3.11, 1.74, 26.05], [3.1, 5.55, 26.05], [2.15, 15.15, 27.13], [0.02, 15.16, 27.03], [6.22, 3.72, 27.16], [2.53, 3.76, 27.3], [5.56, 0.0, 29.03], [2.82, 15.12, 30.03], [2.98, 4.1, 29.36], [5.12, 3.98, 29.57], [5.42, 1.83, 30.38], [6.18, 5.95, 30.43], [1.88, 2.82, 30.64], [2.3, 5.96, 30.2], [5.37, 9.28, 6.66], [5.36, 13.48, 6.65], [3.3, 9.4, 7.42], [3.29, 13.35, 7.42], [2.04, 7.59, 7.29], [6.17, 7.59, 7.66], [6.19, 11.39, 7.84], [2.5, 11.37, 8.05], [5.73, 7.58, 9.78], [3.18, 7.58, 9.75], [3.1, 11.38, 10.11], [5.23, 11.37, 10.27], [0.0, 9.45, 10.97], [0.0, 13.29, 10.96], [2.28, 9.65, 11.08], [2.28, 13.1, 11.08], [5.4, 9.27, 13.1], [5.4, 13.47, 13.1], [3.13, 9.49, 13.2], [3.13, 13.25, 13.2], [2.11, 7.58, 13.93], [6.22, 7.58, 14.13], [0.04, 11.37, 14.31], [2.58, 11.37, 14.38], [5.7, 7.58, 16.21], [3.17, 7.58, 16.28], [3.1, 11.37, 16.46], [5.23, 11.37, 16.66], [0.01, 9.46, 17.39], [0.01, 13.28, 17.39], [2.28, 9.68, 17.49], [2.28, 13.06, 17.49], [5.4, 9.27, 19.52], [5.4, 13.47, 19.52], [3.13, 9.49, 19.62], [3.13, 13.25, 19.62], [2.11, 7.58, 20.35], [6.22, 7.58, 20.55], [0.04, 11.37, 20.73], [2.58, 11.37, 20.8], [5.7, 7.58, 22.63], [3.17, 7.58, 22.7], [3.1, 11.37, 22.88], [5.23, 11.37, 23.08], [0.01, 9.46, 23.81], [0.01, 13.28, 23.81], [2.28, 9.68, 23.91], [2.28, 13.06, 23.91], [5.35, 9.32, 25.9], [5.4, 13.5, 25.95], [3.1, 9.6, 26.05], [3.11, 13.41, 26.04], [2.0, 7.58, 26.36], [6.18, 7.58, 26.77], [6.21, 11.43, 27.17], [2.52, 11.38, 27.31], [5.73, 7.58, 28.86], [3.33, 7.54, 28.39], [2.97, 11.02, 29.36], [5.11, 11.18, 29.58], [6.18, 9.21, 30.43], [5.34, 13.35, 30.39], [2.31, 9.16, 30.21], [1.87, 12.28, 30.65], [1.85, 1.68, 44.55], [0.28, 0.89, 44.55], [1.84, 0.02, 42.83], [1.84, 1.69, 41.08], [0.28, 0.86, 41.08], [1.84, 0.02, 39.36], [1.84, 1.69, 37.61], [0.28, 0.86, 37.61], [1.85, 0.02, 35.9], [1.85, 1.7, 34.15], [0.28, 0.85, 34.21], [1.79, 0.02, 32.54], [3.41, 4.21, 44.55], [1.84, 3.42, 44.55], [3.4, 2.55, 42.83], [3.4, 4.22, 41.08], [1.84, 3.39, 41.08], [3.4, 2.54, 39.36], [3.4, 4.22, 37.61], [1.84, 3.39, 37.61], [3.4, 2.55, 35.9], [3.4, 4.22, 34.09], [1.85, 3.38, 34.16], [3.52, 2.48, 32.48], [4.97, 1.68, 44.55], [3.41, 0.89, 44.55], [4.97, 0.02, 42.83], [4.97, 1.69, 41.08], [3.41, 0.86, 41.08], [4.97, 0.02, 39.36], [4.97, 1.69, 37.61], [3.4, 0.86, 37.61], [4.96, 0.02, 35.93], [4.97, 1.68, 34.24], [3.41, 0.86, 34.15], [5.0, 0.01, 32.42], [0.28, 4.21, 44.55], [4.97, 3.42, 44.55], [0.28, 2.55, 42.83], [0.28, 4.22, 41.08], [4.97, 3.39, 41.08], [0.28, 2.54, 39.36], [0.28, 4.22, 37.61], [4.97, 3.39, 37.61], [0.29, 2.55, 35.92], [0.28, 4.22, 34.18], [4.96, 3.38, 34.18], [0.22, 2.51, 32.6], [1.85, 6.73, 44.55], [0.28, 5.95, 44.55], [1.84, 5.07, 42.83], [1.84, 6.75, 41.08], [0.28, 5.91, 41.08], [1.84, 5.07, 39.36], [1.84, 6.75, 37.61], [0.28, 5.92, 37.61], [1.85, 5.08, 35.89], [1.84, 6.75, 34.09], [0.28, 5.92, 34.2], [1.76, 5.01, 32.46], [3.41, 9.26, 44.55], [1.84, 8.47, 44.55], [3.4, 7.6, 42.83], [3.4, 9.27, 41.08], [1.84, 8.44, 41.08], [3.4, 7.6, 39.36], [3.4, 9.27, 37.61], [1.84, 8.44, 37.61], [3.39, 7.6, 35.88], [3.4, 9.27, 34.08], [1.84, 8.44, 34.08], [3.49, 7.6, 32.36], [4.97, 6.73, 44.55], [3.41, 5.95, 44.55], [4.97, 5.07, 42.83], [4.97, 6.75, 41.08], [3.41, 5.91, 41.08], [4.97, 5.07, 39.36], [4.97, 6.75, 37.61], [3.4, 5.92, 37.61], [4.96, 5.07, 35.9], [4.96, 6.75, 34.19], [3.4, 5.92, 34.09], [5.01, 5.08, 32.55], [0.28, 9.26, 44.55], [4.97, 8.47, 44.55], [0.28, 7.6, 42.83], [0.28, 9.27, 41.08], [4.97, 8.44, 41.08], [0.28, 7.6, 39.36], [0.28, 9.27, 37.61], [4.97, 8.44, 37.61], [0.28, 7.6, 35.91], [0.28, 9.27, 34.2], [4.96, 8.44, 34.19], [0.2, 7.59, 32.52], [1.85, 11.79, 44.55], [0.28, 11.0, 44.55], [1.84, 10.13, 42.83], [1.84, 11.8, 41.08], [0.28, 10.97, 41.08], [1.84, 10.12, 39.36], [1.84, 11.8, 37.61], [0.28, 10.97, 37.61], [1.85, 10.12, 35.89], [1.85, 11.81, 34.16], [0.29, 10.97, 34.17], [1.76, 10.19, 32.45], [3.41, 14.31, 44.55], [1.84, 13.53, 44.55], [3.4, 12.65, 42.83], [3.4, 14.33, 41.08], [1.84, 13.49, 41.08], [3.4, 12.65, 39.36], [3.4, 14.33, 37.61], [1.84, 13.5, 37.61], [3.4, 12.65, 35.9], [3.41, 14.33, 34.16], [1.85, 13.49, 34.15], [3.52, 12.71, 32.48], [4.97, 11.79, 44.55], [3.41, 11.0, 44.55], [4.97, 10.13, 42.83], [4.97, 11.8, 41.08], [3.41, 10.97, 41.08], [4.97, 10.12, 39.36], [4.97, 11.8, 37.61], [3.4, 10.97, 37.61], [4.96, 10.13, 35.9], [4.96, 11.81, 34.18], [3.4, 10.98, 34.09], [5.01, 10.11, 32.55], [0.28, 14.31, 44.55], [4.97, 13.53, 44.55], [0.28, 12.65, 42.83], [0.28, 14.33, 41.08], [4.97, 13.49, 41.08], [0.28, 12.65, 39.36], [0.28, 14.33, 37.61], [4.97, 13.5, 37.61], [0.29, 12.65, 35.91], [0.28, 14.34, 34.21], [4.96, 13.51, 34.24], [0.22, 12.69, 32.6]], "relaxed_positions_A": [[5.37, 1.7, 6.66], [5.36, 5.9, 6.65], [3.3, 1.82, 7.42], [3.29, 5.77, 7.42], [2.04, 0.01, 7.29], [6.17, 0.01, 7.66], [6.19, 3.81, 7.84], [2.5, 3.79, 8.05], [5.73, 0.0, 9.78], [3.18, 0.0, 9.75], [3.1, 3.8, 10.11], [5.23, 3.79, 10.27], [0.0, 1.87, 10.97], [0.0, 5.71, 10.96], [2.28, 2.07, 11.08], [2.28, 5.52, 11.08], [5.4, 1.69, 13.1], [5.4, 5.89, 13.1], [3.13, 1.91, 13.2], [3.13, 5.67, 13.2], [2.11, 0.0, 13.93], [6.22, 0.0, 14.13], [0.04, 3.79, 14.31], [2.58, 3.79, 14.38], [5.7, 0.0, 16.21], [3.17, 0.0, 16.28], [3.1, 3.79, 16.46], [5.23, 3.79, 16.66], [0.01, 1.88, 17.39], [0.01, 5.7, 17.39], [2.28, 2.1, 17.49], [2.28, 5.48, 17.49], [5.4, 1.69, 19.52], [5.4, 5.89, 19.52], [3.13, 1.91, 19.62], [3.13, 5.67, 19.62], [2.11, 0.0, 20.35], [6.22, 0.0, 20.55], [0.04, 3.79, 20.73], [2.58, 3.79, 20.8], [5.7, 0.0, 22.63], [3.17, 0.0, 22.7], [3.1, 3.79, 22.88], [5.23, 3.79, 23.08], [0.01, 1.88, 23.81], [0.01, 5.7, 23.81], [2.28, 2.1, 23.91], [2.28, 5.48, 23.91], [5.39, 1.65, 25.93], [5.36, 5.85, 25.89], [3.1, 1.76, 26.06], [3.11, 5.57, 26.06], [2.14, 15.16, 27.12], [0.0, 15.16, 27.04], [6.18, 3.7, 27.16], [2.48, 3.77, 27.27], [5.58, 0.0, 29.05], [2.9, 15.14, 30.1], [2.98, 4.09, 29.32], [5.11, 3.94, 29.49], [5.34, 1.81, 30.45], [6.19, 5.86, 30.44], [1.88, 2.81, 30.62], [2.31, 5.94, 30.18], [5.37, 9.28, 6.66], [5.36, 13.48, 6.65], [3.3, 9.4, 7.42], [3.29, 13.35, 7.42], [2.04, 7.59, 7.29], [6.17, 7.59, 7.66], [6.19, 11.39, 7.84], [2.5, 11.37, 8.05], [5.73, 7.58, 9.78], [3.18, 7.58, 9.75], [3.1, 11.38, 10.11], [5.23, 11.37, 10.27], [0.0, 9.45, 10.97], [0.0, 13.29, 10.96], [2.28, 9.65, 11.08], [2.28, 13.1, 11.08], [5.4, 9.27, 13.1], [5.4, 13.47, 13.1], [3.13, 9.49, 13.2], [3.13, 13.25, 13.2], [2.11, 7.58, 13.93], [6.22, 7.58, 14.13], [0.04, 11.37, 14.31], [2.58, 11.37, 14.38], [5.7, 7.58, 16.21], [3.17, 7.58, 16.28], [3.1, 11.37, 16.46], [5.23, 11.37, 16.66], [0.01, 9.46, 17.39], [0.01, 13.28, 17.39], [2.28, 9.68, 17.49], [2.28, 13.06, 17.49], [5.4, 9.27, 19.52], [5.4, 13.47, 19.52], [3.13, 9.49, 19.62], [3.13, 13.25, 19.62], [2.11, 7.58, 20.35], [6.22, 7.58, 20.55], [0.04, 11.37, 20.73], [2.58, 11.37, 20.8], [5.7, 7.58, 22.63], [3.17, 7.58, 22.7], [3.1, 11.37, 22.88], [5.23, 11.37, 23.08], [0.01, 9.46, 23.81], [0.01, 13.28, 23.81], [2.28, 9.68, 23.91], [2.28, 13.06, 23.91], [5.36, 9.3, 25.89], [5.39, 13.5, 25.93], [3.11, 9.59, 26.06], [3.1, 13.4, 26.06], [2.01, 7.58, 26.39], [6.18, 7.58, 26.83], [6.18, 11.45, 27.16], [2.48, 11.38, 27.28], [5.75, 7.58, 28.93], [3.37, 7.56, 28.41], [2.98, 11.04, 29.33], [5.11, 11.22, 29.5], [6.18, 9.3, 30.44], [5.33, 13.36, 30.45], [2.32, 9.19, 30.19], [1.88, 12.31, 30.64], [1.84, 1.68, 44.66], [0.28, 0.9, 44.66], [1.84, 0.02, 42.94], [1.84, 1.7, 41.19], [0.28, 0.86, 41.19], [1.84, 0.02, 39.47], [1.84, 1.7, 37.72], [0.27, 0.87, 37.72], [1.84, 0.02, 35.98], [1.85, 1.69, 34.19], [0.27, 0.87, 34.26], [1.79, 0.02, 32.57], [3.4, 4.21, 44.66], [1.84, 3.42, 44.66], [3.4, 2.55, 42.94], [3.4, 4.22, 41.19], [1.84, 3.39, 41.19], [3.4, 2.54, 39.47], [3.4, 4.22, 37.72], [1.84, 3.39, 37.72], [3.4, 2.55, 35.98], [3.39, 4.2, 34.14], [1.84, 3.39, 34.19], [3.52, 2.47, 32.48], [4.97, 1.68, 44.66], [3.4, 0.9, 44.66], [4.96, 0.02, 42.94], [4.96, 1.7, 41.19], [3.4, 0.86, 41.19], [4.96, 0.02, 39.47], [4.96, 1.7, 37.72], [3.4, 0.87, 37.72], [4.96, 0.02, 36.0], [4.96, 1.68, 34.29], [3.41, 0.87, 34.21], [5.01, 0.01, 32.44], [0.28, 4.21, 44.66], [4.96, 3.42, 44.66], [0.28, 2.55, 42.94], [0.28, 4.22, 41.19], [4.96, 3.39, 41.19], [0.27, 2.54, 39.47], [0.27, 4.22, 37.72], [4.96, 3.39, 37.72], [0.28, 2.55, 35.99], [0.28, 4.21, 34.22], [4.96, 3.39, 34.24], [0.22, 2.51, 32.61], [1.84, 6.73, 44.66], [0.28, 5.95, 44.66], [1.84, 5.07, 42.94], [1.84, 6.75, 41.19], [0.28, 5.92, 41.19], [1.84, 5.07, 39.47], [1.84, 6.75, 37.72], [0.27, 5.92, 37.72], [1.84, 5.07, 35.96], [1.84, 6.74, 34.13], [0.28, 5.93, 34.24], [1.75, 5.02, 32.49], [3.4, 9.26, 44.66], [1.84, 8.48, 44.66], [3.4, 7.6, 42.94], [3.4, 9.28, 41.19], [1.84, 8.44, 41.19], [3.4, 7.6, 39.47], [3.4, 9.28, 37.72], [1.84, 8.45, 37.72], [3.39, 7.6, 35.96], [3.39, 9.27, 34.13], [1.84, 8.46, 34.14], [3.46, 7.6, 32.42], [4.97, 6.73, 44.66], [3.4, 5.95, 44.66], [4.96, 5.07, 42.94], [4.96, 6.75, 41.19], [3.4, 5.92, 41.19], [4.96, 5.07, 39.47], [4.96, 6.75, 37.72], [3.4, 5.92, 37.72], [4.96, 5.07, 35.97], [4.96, 6.75, 34.22], [3.39, 5.93, 34.13], [5.01, 5.08, 32.58], [0.28, 9.26, 44.66], [4.96, 8.48, 44.66], [0.28, 7.6, 42.94], [0.28, 9.28, 41.19], [4.96, 8.44, 41.19], [0.27, 7.6, 39.47], [0.27, 9.28, 37.72], [4.96, 8.45, 37.72], [0.28, 7.6, 35.98], [0.28, 9.27, 34.24], [4.96, 8.45, 34.22], [0.19, 7.59, 32.5], [1.84, 11.79, 44.66], [0.28, 11.0, 44.66], [1.84, 10.13, 42.94], [1.84, 11.8, 41.19], [0.28, 10.97, 41.19], [1.84, 10.12, 39.47], [1.84, 11.8, 37.72], [0.27, 10.97, 37.72], [1.84, 10.12, 35.96], [1.84, 11.8, 34.19], [0.28, 10.98, 34.22], [1.75, 10.17, 32.48], [3.4, 14.31, 44.66], [1.84, 13.53, 44.66], [3.4, 12.65, 42.94], [3.4, 14.33, 41.19], [1.84, 13.5, 41.19], [3.4, 12.65, 39.47], [3.4, 14.33, 37.72], [1.84, 13.5, 37.72], [3.4, 12.65, 35.98], [3.41, 14.32, 34.21], [1.85, 13.5, 34.19], [3.52, 12.72, 32.48], [4.97, 11.79, 44.66], [3.4, 11.0, 44.66], [4.96, 10.13, 42.94], [4.96, 11.8, 41.19], [3.4, 10.97, 41.19], [4.96, 10.12, 39.47], [4.96, 11.8, 37.72], [3.4, 10.97, 37.72], [4.96, 10.12, 35.97], [4.96, 11.81, 34.24], [3.39, 10.99, 34.14], [5.01, 10.12, 32.58], [0.28, 14.31, 44.66], [4.96, 13.53, 44.66], [0.28, 12.65, 42.94], [0.28, 14.33, 41.19], [4.96, 13.5, 41.19], [0.27, 12.65, 39.47], [0.27, 14.33, 37.72], [4.96, 13.5, 37.72], [0.28, 12.65, 35.99], [0.27, 14.33, 34.26], [4.96, 13.52, 34.29], [0.21, 12.68, 32.61]], "largest_force_eV_per_A": 0.039}, "notes_on_the_results": {"warnings": ["The crystals have begun to react or mix, and the values include that. These atoms have lost at least half of their shortest bonds to their own crystal, and are bonded to the other: 2 S of Cu₂HgSiS₄ (from Cu to Mg)."]}, "run_times": ["structure search with the learned potential PET-MAD and D3 (272 atoms): 508 s on 16 vCPUs (AMD EPYC).", "r²SCAN+rVV10 potentials and edges of a bulk crystal in our DFT code (16 atoms): 8 s on 16 vCPUs (AMD EPYC).", "HSE06 band edges of a bulk crystal in our DFT code (16 atoms): 9 s on 16 vCPUs (AMD EPYC).", "r²SCAN+rVV10 relaxation of a slab in our DFT code, 5 runs (128 to 272 atoms): 135 to 1,996 s each on 16 vCPUs (AMD EPYC, Intel Xeon).", "r²SCAN+rVV10 single point of a slab in our DFT code, 5 runs (128 to 272 atoms): 103 to 863 s each on 16 vCPUs (Intel Xeon)."]}